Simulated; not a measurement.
{"formula": "Y2As4O9", "space_group": "P-1", "property": "dielectric response", "method": {"name": "r²SCAN perturbation theory, at 0 K", "program": "dft", "known_error": "In our tests against measurements, in r²SCAN, electronic permittivities of main-group and closed-shell compounds were typically 4% too high (65 crystals), and static ones under 20 were 4% off (85, mostly measured at room temperature)."}, "notes": ["The indices and the reflectance, at normal incidence, hold well below the gap and above the vibrations, and the polarisability is by Clausius and Mossotti's relation. A single permittivity is a mean over directions, and the single index and the reflectance follow from the mean electronic permittivity. The principal indices are listed lowest first, and the birefringence is their spread.", "Tensors have x along a and y in the plane of a and b, and a Born tensor is that of the atom at its site's listed position, with a row for each direction of the field. An element's sites are numbered in the structure's order.", "The listed frequencies are harmonic, at Γ and transverse, with each degenerate set given once. Stability away from Γ wasn't calculated.", "The remaining notes are on the crystal's structure and ground state.", "The gap in r²SCAN is typically 20 to 30% too narrow, by our tests."], "values": {"static_permittivity": 11.8, "electronic_permittivity": 3.83, "ionic_permittivity": 7.92, "refractive_index": 1.96, "principal_refractive_indices": [1.903, 1.981, 1.985], "birefringence": 0.082, "reflectance_below_the_gap": 0.105, "electronic_polarisability_Å3_per_formula_unit": 25.7, "static_permittivity_tensor": [[9.73, 0.7, 0.13], [0.7, 12.3, 1.0], [0.13, 1.0, 13.3]], "electronic_permittivity_tensor": [[3.8, 0.03, 0.15], [0.03, 3.93, -0.03], [0.15, -0.03, 3.76]], "born_charges_e": [{"site": "Y1", "mean": 4.18, "tensor": [[4.23, 0.24, 0.26], [0.05, 4.68, -0.25], [-0.21, -0.26, 3.64]]}, {"site": "Y2", "mean": 3.74, "tensor": [[3.88, -0.14, 0.14], [0.05, 3.31, 0], [-0.04, 0.03, 4.02]]}, {"site": "As1", "mean": 2.74, "tensor": [[2.36, 0.16, 0.61], [-0.19, 2.83, 0.05], [0.72, 0.37, 3.02]]}, {"site": "As2", "mean": 2.43, "tensor": [[2.75, 0.18, -0.23], [-0.12, 2.47, -0.19], [-0.25, -0.12, 2.05]]}, {"site": "As3", "mean": 2.84, "tensor": [[2.62, 0.16, 0.03], [0.49, 3.72, 0.16], [-0.03, 0.13, 2.18]]}, {"site": "As4", "mean": 2.7, "tensor": [[2.25, -0.3, 0.65], [0.09, 2.75, 0.07], [0.63, -0.36, 3.11]]}, {"site": "O1", "mean": -2.02, "tensor": [[-2.55, -0.56, -0.71], [-0.81, -2.39, -0.49], [-0.16, -0.1, -1.11]]}, {"site": "O2", "mean": -2.07, "tensor": [[-3.23, 0.14, -0.89], [0.08, -1.24, 0.02], [-2.09, 0.09, -1.74]]}, {"site": "O3", "mean": -2.05, "tensor": [[-1.68, -0.17, -0.5], [-0.15, -3.29, -0.17], [-0.15, 0.01, -1.19]]}, {"site": "O4", "mean": -2.01, "tensor": [[-2.59, 0.59, -0.74], [0.71, -1.82, 0.77], [-0.12, 0.38, -1.63]]}, {"site": "O5", "mean": -1.93, "tensor": [[-0.92, -0.03, 0.14], [-0.03, -3.42, -0.08], [0.17, -0.06, -1.45]]}, {"site": "O6", "mean": -2.09, "tensor": [[-1.16, 0.21, -0.14], [0.07, -2.05, 0.94], [0.35, 0.5, -3.04]]}, {"site": "O7", "mean": -2.09, "tensor": [[-2.22, 0.04, 0.78], [0.2, -1.5, 0.07], [0.35, 0.12, -2.53]]}, {"site": "O8", "mean": -2.15, "tensor": [[-1.45, -0.31, 0.12], [-0.22, -2.19, -0.65], [0.62, -0.49, -2.81]]}, {"site": "O9", "mean": -2.21, "tensor": [[-2.29, -0.2, 0.48], [-0.22, -1.84, -0.24], [0.22, -0.26, -2.51]]}], "infrared_active_frequencies_cm-1": [27, 87, 92, 102, 113, 127, 140, 143, 151, 167, 184, 190, 201, 204, 228, 232, 236, 247, 262, 279, 287, 300, 325, 342, 354, 367, 395, 410, 429, 448, 488, 509, 541, 602, 614, 634, 657, 697, 782, 791, 804, 823], "permittivity_that_each_adds": [1.56, 0.31, 0.2, 0.16, 0.03, 0.25, 0.06, 0.03, 0.23, 0.16, 0.12, 0.35, 0.05, 0.32, 0.22, 0.02, 0.15, 0.28, 0.3, 0.16, 0.17, 0.29, 0.1, 0.37, 0.1, 0.22, 0.22, 0.1, 0.04, 0.05, 0.25, 0.18, 0.05, 0.01, 0.28, 0.24, 0.01, 0.17, 0.02, 0.05, 0.01, 0.05], "other_optical_frequencies_cm-1": [59, 73, 87, 97, 104, 121, 122, 126, 140, 144, 148, 156, 159, 169, 184, 204, 211, 214, 240, 248, 264, 265, 276, 288, 317, 325, 339, 368, 384, 406, 419, 445, 457, 489, 524, 553, 592, 596, 636, 668, 684, 778, 808, 811, 845], "highest_polar_longitudinal_frequency_cm-1": 857}, "structure": {"cell": {"a": 6.7, "b": 7.444, "c": 9.613, "alpha": 95.73, "beta": 104.07, "gamma": 104.51}, "sites": [["Y", "2i", 0.2224, 0.0318, 0.409], ["Y", "2i", 0.2565, 0.5594, 0.3813], ["As", "2i", 0.1849, 0.2714, 0.0715], ["As", "2i", 0.2433, 0.4177, 0.7112], ["As", "2i", 0.3077, 0.8525, 0.7047], ["As", "2i", 0.3212, 0.743, 0.0846], ["O", "2i", 0.014, 0.729, 0.3332], ["O", "2i", 0.1001, 0.829, 0.0004], ["O", "2i", 0.1249, 0.6041, 0.645], ["O", "2i", 0.1274, 0.966, 0.6232], ["O", "2i", 0.1774, 0.5156, 0.1223], ["O", "2i", 0.2189, 0.247, 0.2528], ["O", "2i", 0.3427, 0.3743, 0.559], ["O", "2i", 0.3745, 0.8426, 0.2644], ["O", "2i", 0.4103, 0.8296, 0.5505]], "relaxed_in": "r²SCAN", "starting_structure": "a guess, made by putting other elements into another crystal's structure, and relaxing or resizing it with learned potentials"}, "ground_state": {"method": "r²SCAN", "program": "dft", "energy_above_hull_meV_per_atom": 8, "magnetic_order": "none"}, "notes_on_the_results": {"notes": ["Of the 7.92 that the ions add to the mean permittivity, 1.56 comes from the vibration at 27 cm⁻¹ (kinetic energy 49% As and 41% O). The polar vibrations' mean frequency, weighted by what each adds and taken over inverse squares, is 58 cm⁻¹.", "The lowest optical vibration's kinetic energy is 49% As and 41% O, and the highest one's 89% O and 11% As.", "The structure's symmetry forbids piezoelectricity."]}, "run_times": {"this_property": ["r²SCAN DFPT Γ-point phonons, permittivity and Born charges with their ground state (30 atoms, 24 k-points, further k-points of its own for the field's response): 3.4 min on 16 vCPUs (Intel Xeon)."]}}